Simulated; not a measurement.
{"material": "I-42d SiO₂(100) on Pnma ThSe₂(101)", "family": "junctions of semiconductors and insulators", "design": {"substrate": "ThSe2", "film": "SiO2 I-42d", "fit": 1}, "method": "One abrupt interface between two stoichiometric slabs in vacuum, at 0 K, with the film strained to the substrate. Indices are on the axes of each space group's standard setting. Each crystal was relaxed beforehand in r²SCAN+rVV10 in VASP. The learned potential PET-MAD ranked its faces and endings, and with D3 chose the arrangement, and but for magnetic metals and some other magnets set the film's thinning and inner displacements and each slab's far face, which DFT holds as they are. r²SCAN+rVV10 in our DFT code (PAW, 480 eV, dipole correction) relaxed up to 6 Å on each side of the interface, and the same atoms of each slab alone, for up to three pairs of endings. The values are those of the pair with the highest work of separation less the cost of its two cuts, which is the potential's less what the bare slabs gain in DFT. That pair's bare film is then compared, by its shape, with a table, made once beforehand, of the substrates that this library's calculations relaxed for the same cut of its face. Here the most like of them lies clearly above the lowest in a cell that tiles this one, of those with no more paired anions. So the film is also started from that lowest slab, strained to fit, and relaxed and run in the same way as the search's. It ends 0.59 J/m² lower, so the work of separation, the film's bare levels and the dipole are that film's. The field that carries the film's band edges to the interface in the joined cell is still fitted with the search's own film. Band edges are those of the unstrained bulk crystals in HSE06, plus any spin–orbit shift, lined up by the atoms' potentials in each slab's middle, and followed to the interface along any field there. The spin–orbit shifts of ThSe₂ are from r²SCAN in VASP. For ThSe₂, VASP's first run ended with a residual of over 0.02 in its density, so the shifts are a second's, which left the kinetic energy's density unmixed.", "check_against_measurements": {"summary": "The valence offsets were compared with published measurements on 103 pairs, whatever face was measured, and the conduction offsets on 40, many of them derived from measured gaps. They were 0.91 and 0.93 eV off (root mean square). Half of the valence offsets were within 0.38 eV, but 19 missed by over 1 eV, and the worst by 3.9 eV. Sorted afterwards, those with a face that is said to be made neutral by a partly filled plane, or with a warning of a field, did no better than predicting no change, and those with a gap of over 6 eV were about 1.2 eV off. The work and the dipole are unchecked. About a fifth of the library was added after this comparison: most of its magnets, ordered alloys and semimetals, every crystal of over 24 atoms, and those with Pr, Nd or a noble gas.", "properties": {"valence offset": {"bar": "missed, with a mean error in a change of 0.92 eV, against a bar of 0.35 and 1.76 for predicting no change", "least_change_taken_as_resolved": "0.95 eV"}, "conduction offset": {"bar": "missed, with a mean error in a change of 0.70 eV, against a bar of 0.35 and 1.42 for predicting no change", "least_change_taken_as_resolved": "0.95 eV"}}}, "known_limit": "Our DFT code often warns that a k-mesh, which is shifted off Γ, lacks the crystal's symmetry. For 107 bulk crystals with that warning, the HSE06 gaps were within 0.1 eV of VASP's. Its effect on the slabs is untested.", "warnings": ["Nothing tests how far the two crystals would react in time, or whether this interface could be grown. Other faces, endings or oxygen contents can give very different values."], "caution": "Some of these results are doubtful; see the notes after them.", "substrate": {"formula": "ThSe2", "space_group": "Pnma", "lattice_lengths_A": [7.611, 4.432, 9.085], "face": "(101)", "cells_in_the_ending": 1, "outer_planes_before_relaxing": "Se, ThSe at 1.9 Å, Se at 2.8 Å", "on_the_relaxed_bare_face": "each element's outermost atom lies at a depth of 0.0 Å for Se and 1.6 Å for Th", "hse06_gap_eV": 1.05, "r2scan_rvv10_gap_without_spin_orbit_coupling_eV": 0.93, "spin_orbit_coupling_included": true, "bare_ionisation_energy_eV": 6.42, "bare_electron_affinity_eV": 5.36}, "film": {"formula": "SiO2", "space_group": "I-42d", "lattice_lengths_A": [4.886, 4.886, 7.298], "face": "(100)", "cells_in_the_ending": 1, "outer_planes_before_relaxing": "O, O at 0.7 Å, Si₂ at 1.2 Å, O at 1.7 Å (the cut goes through a plane of O₂, and leaves it partly filled, with O)", "on_the_relaxed_bare_face": "each element's outermost atom lies at a depth of 0.0 Å for O and 1.2 Å for Si", "note": "The lattice lengths are the unstrained crystal's, and the bare levels the strained film's.", "hse06_gap_eV": 7.83, "r2scan_rvv10_gap_without_spin_orbit_coupling_eV": 6.53, "spin_orbit_coupling_included": false, "bare_ionisation_energy_eV": 9.75, "bare_electron_affinity_eV": 1.93}, "fit": "3 cells of SiO₂(100) on 2 of ThSe₂(101), with [011] along [010], in 105.1 Å² and 240 atoms; the film is strained by +2.3% and −4.0% in the plane and +0.4% along its normal", "values": {"valence_offset_eV": -4.24, "conduction_offset_eV": 2.53, "work_of_separation_J_per_m2": 0.92, "shortest_distance_across_A": 2.11, "interface_dipole_eV": -0.91, "alignment": "straddling (type I), with the lower conduction edge in ThSe₂ and the higher valence edge in ThSe₂"}, "standard_errors": {}, "definitions": {"valence_offset_eV": "The film's valence edge less the substrate's.", "conduction_offset_eV": "The film's conduction edge less the substrate's.", "work_of_separation_J_per_m2": "The energy to part the interface into two relaxed slabs, with the film still strained.", "shortest_distance_across_A": "The shortest distance between an atom of the substrate and one of the film.", "interface_dipole_eV": "How far joining raises the film's levels against the substrate's, from where a common vacuum level puts them."}, "search": ["the learned potential PET-MAD, with D3's dispersion, relaxed 32 placings, and has a work of separation of 1.56 J/m² for this one, against its own bare slabs", "ThSe₂ ends, before relaxing and in one cell of its face, in Se, ThSe at 1.9 Å, Se at 2.8 Å", "SiO₂ ends, before relaxing and in one cell of its face, in O, O at 0.7 Å, Si₂ at 1.2 Å, O at 1.7 Å (the cut goes through a plane of O₂, and leaves it partly filled, with O)"], "other_endings": [], "bonding": "shortest distance across 2.11 Å (O–Th, the film's atom first); contacts within 1.17 times their covalent radii and 0.7 Å of both atoms' shortest: O–Th 3.8 per nm² at 2.11–2.59 Å, Si–Se 2.9 per nm² at 2.29–2.37 Å", "structure": {"cell_A": [[8.865, 0.0, 0.0], [0.0, 11.852, 0.0], [0.0, 0.0, 60.48]], "symbols": "Se Th Se Se Th Se Se Th Se Se Se Th Th Se Se Se Th Se Se Th Se Se Se Th Th Se Se Se Th Se Se Th Se Se Se Th Th Se Se Se Th Se Se Th Se Se Th Se Se Th Se Se Th Se Se Th Se Se Se Th Th Se Se Se Th Se Se Th Se Se Se Th Th Se Se Se Th Se Se Th Se Se Se Th Th Se Se Se Th Se Se Th Se Se Th Se O O Si Si O O O O Si Si O O O O Si Si O O O O Si Si O O O O Si Si O O O O Si Si O O O O Si Si O O O O Si Si O O O O Si Si O O O O Si Si O O O O Si Si O O O O Si Si O O O O Si Si O O O O Si Si O O O O Si Si O O O O Si Si O O O O Si Si O O O O Si Si O O O O Si Si O O O O Si Si O O O O Si Si O O O O Si Si O O O O Si Si O O O O Si Si O O", "substrate_atoms": 96, "positions_from_the_learned_potential_A": [[3.34, 11.62, 7.69], [1.12, 11.03, 9.37], [3.31, 8.66, 9.67], [3.33, 5.16, 10.33], [1.1, 7.09, 11.1], [3.33, 0.66, 11.07], [1.11, 9.93, 12.16], [3.32, 3.15, 12.57], [1.11, 4.93, 13.01], [3.32, 7.67, 13.53], [1.11, 1.45, 13.82], [3.32, 10.86, 13.84], [1.11, 6.66, 15.42], [3.32, 4.09, 15.44], [1.11, 9.74, 15.78], [3.32, 0.56, 16.34], [1.11, 2.42, 16.83], [3.32, 7.47, 17.16], [1.11, 5.12, 17.98], [3.32, 10.16, 18.31], [1.11, 0.17, 18.8], [3.32, 2.84, 19.36], [1.11, 8.49, 19.7], [3.32, 5.92, 19.73], [1.11, 1.77, 21.25], [3.32, 11.06, 21.28], [1.11, 4.85, 21.61], [3.32, 7.53, 22.18], [1.11, 9.39, 22.66], [3.32, 2.58, 23.0], [1.11, 0.23, 23.81], [3.32, 5.27, 24.15], [1.11, 7.13, 24.63], [3.32, 9.81, 25.2], [1.11, 3.6, 25.53], [3.32, 1.04, 25.56], [1.02, 8.75, 27.1], [3.34, 6.25, 27.15], [1.18, 0.13, 27.35], [3.42, 2.8, 27.93], [1.1, 4.47, 28.37], [3.17, 9.75, 28.69], [0.97, 7.06, 29.73], [3.45, 0.67, 29.86], [1.54, 2.76, 30.72], [1.23, 11.02, 31.85], [3.1, 8.54, 31.31], [1.06, 7.77, 33.04], [7.77, 11.62, 7.69], [5.55, 11.03, 9.37], [7.74, 8.66, 9.67], [7.76, 5.16, 10.33], [5.54, 7.09, 11.1], [7.76, 0.66, 11.07], [5.54, 9.93, 12.16], [7.76, 3.15, 12.57], [5.54, 4.93, 13.01], [7.76, 7.67, 13.53], [5.54, 1.45, 13.82], [7.76, 10.86, 13.84], [5.54, 6.66, 15.42], [7.76, 4.09, 15.44], [5.54, 9.74, 15.78], [7.76, 0.56, 16.34], [5.54, 2.42, 16.83], [7.76, 7.47, 17.16], [5.54, 5.12, 17.98], [7.76, 10.16, 18.31], [5.54, 0.17, 18.8], [7.76, 2.84, 19.36], [5.54, 8.49, 19.7], [7.76, 5.92, 19.73], [5.54, 1.77, 21.25], [7.76, 11.06, 21.28], [5.54, 4.85, 21.61], [7.76, 7.53, 22.18], [5.54, 9.39, 22.66], [7.76, 2.58, 23.0], [5.54, 0.23, 23.81], [7.76, 5.27, 24.15], [5.54, 7.13, 24.63], [7.76, 9.81, 25.2], [5.54, 3.6, 25.53], [7.76, 1.04, 25.56], [5.53, 8.78, 27.17], [7.74, 6.2, 27.1], [5.44, 0.04, 27.39], [7.73, 2.6, 28.43], [5.61, 4.57, 28.42], [7.81, 9.87, 28.78], [5.58, 7.16, 29.78], [7.77, 1.53, 31.59], [5.3, 2.87, 30.98], [5.21, 10.7, 31.29], [7.77, 8.57, 31.32], [7.14, 6.05, 32.94], [4.1, 2.61, 52.79], [3.81, 10.88, 52.0], [2.18, 10.48, 51.68], [4.97, 11.4, 51.11], [5.45, 1.03, 51.01], [5.83, 10.38, 50.28], [1.98, 11.32, 50.27], [8.33, 10.88, 49.49], [6.88, 10.39, 49.0], [0.95, 11.33, 49.04], [6.86, 8.89, 48.44], [4.38, 2.46, 47.84], [6.31, 11.36, 47.85], [3.87, 10.87, 47.03], [5.36, 2.48, 46.55], [5.34, 11.35, 46.55], [5.35, 0.99, 45.95], [5.85, 10.38, 45.37], [1.9, 11.35, 45.37], [8.31, 10.87, 44.57], [6.84, 10.38, 44.1], [0.91, 11.35, 44.1], [6.83, 8.89, 43.5], [4.37, 2.47, 42.92], [6.33, 11.35, 42.92], [3.87, 10.87, 42.12], [5.36, 2.48, 41.65], [5.34, 11.35, 41.65], [5.35, 0.99, 41.04], [5.85, 10.38, 40.46], [1.9, 11.35, 40.46], [8.31, 10.87, 39.66], [6.84, 10.38, 39.19], [0.91, 11.35, 39.19], [6.84, 8.89, 38.57], [4.38, 2.38, 38.11], [6.35, 11.38, 38.0], [4.04, 10.62, 37.07], [5.11, 2.58, 36.7], [5.4, 11.41, 36.69], [5.2, 1.07, 36.12], [6.15, 10.68, 35.44], [2.37, 11.02, 35.23], [8.75, 10.91, 34.85], [7.24, 10.77, 34.28], [1.25, 11.5, 34.21], [7.11, 9.17, 33.69], [7.16, 0.05, 33.14], [7.06, 6.56, 52.79], [6.76, 2.98, 52.0], [5.14, 2.58, 51.68], [7.92, 3.5, 51.11], [8.41, 4.98, 51.01], [8.79, 2.48, 50.28], [4.94, 3.42, 50.27], [2.42, 2.98, 49.49], [0.97, 2.49, 49.0], [3.91, 3.43, 49.04], [0.95, 0.99, 48.44], [7.34, 6.41, 47.84], [0.4, 3.46, 47.85], [6.83, 2.96, 47.03], [8.32, 6.43, 46.55], [8.3, 3.44, 46.55], [8.31, 4.94, 45.95], [8.8, 2.47, 45.37], [4.85, 3.45, 45.37], [2.4, 2.96, 44.57], [0.93, 2.48, 44.1], [3.86, 3.44, 44.1], [0.92, 0.99, 43.5], [7.33, 6.42, 42.92], [0.42, 3.45, 42.92], [6.83, 2.96, 42.12], [8.32, 6.43, 41.65], [8.3, 3.44, 41.65], [8.31, 4.94, 41.04], [8.8, 2.47, 40.46], [4.85, 3.45, 40.46], [2.4, 2.96, 39.66], [0.93, 2.48, 39.19], [3.86, 3.44, 39.19], [0.92, 0.99, 38.58], [7.3, 6.39, 38.03], [0.23, 3.46, 38.08], [6.58, 3.22, 36.93], [8.37, 6.47, 36.85], [8.16, 3.53, 36.76], [8.33, 5.02, 36.13], [8.77, 2.5, 35.68], [4.14, 3.52, 35.8], [1.87, 3.81, 34.44], [0.71, 2.68, 34.3], [3.17, 4.56, 35.04], [1.41, 1.24, 34.04], [8.47, 2.87, 33.12], [1.15, 10.51, 52.79], [0.85, 6.93, 52.0], [8.09, 6.53, 51.68], [2.01, 7.45, 51.11], [2.5, 8.93, 51.01], [2.88, 6.43, 50.28], [7.89, 7.37, 50.27], [5.37, 6.93, 49.49], [3.93, 6.44, 49.0], [6.86, 7.38, 49.04], [3.9, 4.94, 48.44], [1.43, 10.37, 47.84], [3.36, 7.41, 47.85], [0.92, 6.92, 47.03], [2.41, 10.38, 46.55], [2.39, 7.39, 46.55], [2.4, 8.89, 45.95], [2.9, 6.42, 45.37], [7.81, 7.4, 45.37], [5.35, 6.92, 44.57], [3.89, 6.43, 44.1], [6.82, 7.39, 44.1], [3.88, 4.94, 43.5], [1.42, 10.38, 42.92], [3.38, 7.4, 42.92], [0.92, 6.92, 42.12], [2.41, 10.38, 41.65], [2.39, 7.39, 41.65], [2.4, 8.89, 41.04], [2.9, 6.42, 40.46], [7.81, 7.4, 40.46], [5.35, 6.92, 39.66], [3.89, 6.43, 39.19], [6.82, 7.39, 39.19], [3.87, 4.93, 38.57], [1.52, 10.48, 37.9], [3.44, 7.4, 38.0], [0.95, 6.85, 37.42], [2.54, 10.19, 36.64], [2.4, 7.18, 36.79], [2.39, 8.66, 36.12], [2.79, 5.91, 35.86], [7.99, 7.65, 35.78], [5.49, 7.3, 34.95], [4.99, 6.42, 33.63], [7.02, 7.72, 34.52], [4.09, 5.12, 33.81], [4.34, 7.48, 32.64]], "relaxed_positions_A": [[3.34, 11.62, 7.69], [1.12, 11.03, 9.37], [3.31, 8.66, 9.67], [3.33, 5.16, 10.33], [1.1, 7.09, 11.1], [3.33, 0.66, 11.07], [1.11, 9.93, 12.16], [3.32, 3.15, 12.57], [1.11, 4.93, 13.01], [3.32, 7.67, 13.53], [1.11, 1.45, 13.82], [3.32, 10.86, 13.84], [1.11, 6.66, 15.42], [3.32, 4.09, 15.44], [1.11, 9.74, 15.78], [3.32, 0.56, 16.34], [1.11, 2.42, 16.83], [3.32, 7.47, 17.16], [1.11, 5.12, 17.98], [3.32, 10.16, 18.31], [1.11, 0.17, 18.8], [3.32, 2.84, 19.36], [1.11, 8.49, 19.7], [3.32, 5.92, 19.73], [1.11, 1.77, 21.25], [3.32, 11.06, 21.28], [1.11, 4.85, 21.61], [3.32, 7.53, 22.18], [1.11, 9.39, 22.66], [3.32, 2.58, 23.0], [1.11, 0.23, 23.81], [3.32, 5.27, 24.15], [1.11, 7.13, 24.63], [3.32, 9.81, 25.2], [1.11, 3.6, 25.53], [3.32, 1.04, 25.56], [1.02, 8.74, 27.08], [3.34, 6.24, 27.15], [1.2, 0.1, 27.35], [3.41, 2.79, 27.93], [1.1, 4.45, 28.35], [3.17, 9.7, 28.71], [0.97, 7.03, 29.72], [3.48, 0.64, 29.82], [1.52, 2.7, 30.69], [1.24, 11.0, 31.87], [3.1, 8.49, 31.32], [1.03, 7.75, 33.08], [7.77, 11.62, 7.69], [5.55, 11.03, 9.37], [7.74, 8.66, 9.67], [7.76, 5.16, 10.33], [5.54, 7.09, 11.1], [7.76, 0.66, 11.07], [5.54, 9.93, 12.16], [7.76, 3.15, 12.57], [5.54, 4.93, 13.01], [7.76, 7.67, 13.53], [5.54, 1.45, 13.82], [7.76, 10.86, 13.84], [5.54, 6.66, 15.42], [7.76, 4.09, 15.44], [5.54, 9.74, 15.78], [7.76, 0.56, 16.34], [5.54, 2.42, 16.83], [7.76, 7.47, 17.16], [5.54, 5.12, 17.98], [7.76, 10.16, 18.31], [5.54, 0.17, 18.8], [7.76, 2.84, 19.36], [5.54, 8.49, 19.7], [7.76, 5.92, 19.73], [5.54, 1.77, 21.25], [7.76, 11.06, 21.28], [5.54, 4.85, 21.61], [7.76, 7.53, 22.18], [5.54, 9.39, 22.66], [7.76, 2.58, 23.0], [5.54, 0.23, 23.81], [7.76, 5.27, 24.15], [5.54, 7.13, 24.63], [7.76, 9.81, 25.2], [5.54, 3.6, 25.53], [7.76, 1.04, 25.56], [5.51, 8.79, 27.15], [7.75, 6.2, 27.1], [5.43, 0.03, 27.41], [7.74, 2.59, 28.38], [5.61, 4.54, 28.39], [7.79, 9.85, 28.79], [5.55, 7.14, 29.78], [7.8, 1.49, 31.56], [5.3, 2.82, 30.92], [5.16, 10.65, 31.35], [7.74, 8.51, 31.27], [7.18, 5.97, 32.97], [4.1, 2.6, 52.78], [3.8, 10.88, 52.0], [2.18, 10.47, 51.68], [4.96, 11.4, 51.11], [5.45, 1.02, 51.01], [5.82, 10.38, 50.27], [1.98, 11.31, 50.26], [8.32, 10.88, 49.48], [6.88, 10.38, 48.99], [0.95, 11.33, 49.03], [6.85, 8.88, 48.43], [4.38, 2.46, 47.83], [6.31, 11.35, 47.84], [3.87, 10.86, 47.02], [5.36, 2.48, 46.55], [5.34, 11.34, 46.55], [5.35, 0.98, 45.94], [5.84, 10.37, 45.37], [1.89, 11.35, 45.37], [8.3, 10.86, 44.57], [6.84, 10.38, 44.09], [0.9, 11.34, 44.09], [6.83, 8.88, 43.49], [4.37, 2.47, 42.91], [6.33, 11.35, 42.91], [3.87, 10.86, 42.11], [5.36, 2.48, 41.64], [5.34, 11.34, 41.64], [5.35, 0.98, 41.04], [5.84, 10.37, 40.46], [1.89, 11.35, 40.46], [8.3, 10.86, 39.66], [6.84, 10.38, 39.19], [0.9, 11.34, 39.19], [6.84, 8.88, 38.58], [4.39, 2.37, 38.13], [6.34, 11.39, 38.02], [4.06, 10.6, 37.09], [5.1, 2.57, 36.7], [5.41, 11.4, 36.69], [5.2, 1.06, 36.13], [6.18, 10.67, 35.47], [2.38, 11.03, 35.26], [8.77, 10.86, 34.86], [7.26, 10.74, 34.27], [1.25, 11.47, 34.19], [7.1, 9.15, 33.7], [7.19, 0.04, 33.16], [7.05, 6.55, 52.78], [6.75, 2.98, 52.0], [5.13, 2.57, 51.68], [7.92, 3.5, 51.11], [8.4, 4.97, 51.01], [8.78, 2.48, 50.27], [4.93, 3.41, 50.26], [2.41, 2.97, 49.48], [0.97, 2.48, 48.99], [3.9, 3.43, 49.03], [0.94, 0.98, 48.43], [7.33, 6.41, 47.83], [0.4, 3.45, 47.84], [6.82, 2.96, 47.02], [8.31, 6.43, 46.55], [8.29, 3.44, 46.55], [8.3, 4.93, 45.94], [8.8, 2.47, 45.37], [4.85, 3.45, 45.37], [2.39, 2.96, 44.57], [0.93, 2.48, 44.09], [3.86, 3.44, 44.09], [0.92, 0.98, 43.49], [7.32, 6.42, 42.91], [0.42, 3.45, 42.91], [6.82, 2.96, 42.11], [8.31, 6.43, 41.64], [8.29, 3.44, 41.64], [8.3, 4.93, 41.04], [8.8, 2.47, 40.46], [4.85, 3.45, 40.46], [2.39, 2.96, 39.66], [0.93, 2.48, 39.19], [3.86, 3.44, 39.19], [0.91, 0.99, 38.59], [7.31, 6.37, 38.05], [0.22, 3.45, 38.09], [6.57, 3.21, 36.94], [8.37, 6.46, 36.85], [8.15, 3.52, 36.75], [8.33, 5.02, 36.14], [8.76, 2.48, 35.69], [4.12, 3.51, 35.83], [1.85, 3.79, 34.47], [0.69, 2.65, 34.29], [3.16, 4.55, 35.03], [1.4, 1.21, 34.06], [8.46, 2.84, 33.12], [1.14, 10.5, 52.78], [0.84, 6.93, 52.0], [8.09, 6.52, 51.68], [2.01, 7.45, 51.11], [2.49, 8.92, 51.01], [2.87, 6.43, 50.27], [7.89, 7.36, 50.26], [5.36, 6.93, 49.48], [3.92, 6.43, 48.99], [6.86, 7.38, 49.03], [3.9, 4.93, 48.43], [1.42, 10.36, 47.83], [3.35, 7.4, 47.84], [0.91, 6.91, 47.02], [2.4, 10.38, 46.55], [2.38, 7.39, 46.55], [2.39, 8.88, 45.94], [2.89, 6.42, 45.37], [7.8, 7.4, 45.37], [5.35, 6.91, 44.57], [3.88, 6.43, 44.09], [6.81, 7.39, 44.09], [3.87, 4.93, 43.49], [1.41, 10.37, 42.91], [3.37, 7.4, 42.91], [0.91, 6.91, 42.11], [2.4, 10.38, 41.64], [2.38, 7.39, 41.64], [2.39, 8.88, 41.04], [2.89, 6.42, 40.46], [7.8, 7.4, 40.46], [5.35, 6.91, 39.66], [3.88, 6.43, 39.19], [6.81, 7.39, 39.19], [3.87, 4.92, 38.58], [1.53, 10.47, 37.91], [3.43, 7.39, 38.01], [0.95, 6.84, 37.44], [2.54, 10.19, 36.65], [2.39, 7.17, 36.79], [2.39, 8.65, 36.13], [2.78, 5.89, 35.87], [7.98, 7.64, 35.8], [5.51, 7.25, 34.94], [5.02, 6.38, 33.61], [7.05, 7.68, 34.5], [4.09, 5.1, 33.82], [4.36, 7.44, 32.64]], "largest_force_eV_per_A": 0.079}, "notes_on_the_results": {"warnings": ["The slab of SiO₂ carries a field, by which its levels are put 0.29 eV higher at the interface than in its middle. The values are less sure for that.", "Alone, the slab of SiO₂ has states deep in its gap, as a face that isn't fully reconstructed does. Its bare levels, the dipole and the work may therefore be far from a real surface's, and so may the line-up where the crystals hardly bond.", "The joined cell has rearranged, moving an atom of Th in ThSe₂ by 1.9 Å and an atom of Si in SiO₂ by 1.5 Å, and another search could end elsewhere.", "The crystals have begun to react or mix, and the values include that. These atoms have lost at least half of their shortest bonds to their own crystal, and are bonded to the other: 1 Se of ThSe₂ (from Th to Si).", "Alone, the slab of SiO₂ has rearranged, moving an atom of O by 2.2 Å. Its bare levels are that slab's, and the work is measured against it.", "The joined cell is the search's own, and wasn't started again from the lower bare film, so it may not be the lowest. A lower one would have a higher work, and could have another line-up and dipole.", "The comparison with measurements had each search's own bare slabs and joined cell, so it doesn't test a work that is found this way."]}, "run_times": ["structure search with the learned potential PET-MAD and D3 (240 atoms): 681 s on 16 vCPUs (Intel Xeon).", "r²SCAN+rVV10 potentials and edges of a bulk crystal in our DFT code, 2 runs (6 to 12 atoms): 6 to 7 s each on 16 vCPUs (AMD EPYC).", "HSE06 band edges of a bulk crystal in our DFT code, 2 runs (6 to 12 atoms): 8 to 12 s each on 16 vCPUs (AMD EPYC).", "r²SCAN+rVV10 relaxation of a slab in our DFT code, 3 runs (96 to 240 atoms): 129 to 1,077 s each on 16 vCPUs (AMD EPYC, Intel Xeon).", "r²SCAN+rVV10 single point of a slab in our DFT code, 3 runs (96 to 240 atoms): 87 to 405 s each on 16 vCPUs (AMD EPYC, Intel Xeon).", "r²SCAN+rVV10 relaxation of the film that starts from the table's slab in our DFT code (144 atoms): 142 s on 16 vCPUs (Intel Xeon).", "r²SCAN+rVV10 single point of the film that starts from the table's slab in our DFT code (144 atoms): 132 s on 16 vCPUs (Intel Xeon).", "HSE06 band edges of ThSe₂, at listed points and over the zone, in our DFT code (12 atoms): 21 s on 16 vCPUs (AMD EPYC).", "HSE06 band edges of SiO₂, at listed points and over the zone, in our DFT code (6 atoms): 9 s on 16 vCPUs (AMD EPYC)."]}